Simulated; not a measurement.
{"title": "A radical breaks one of a surface atom's bonds (the etchant: F; the surface: diamond(111), with one F on each top C atom; the site: 1; the bond: to *C (a back bond); the atom's end groups: F₂; the atom's bonds to the solid: 2; the atom that the radical attacks: the reacting one; the earlier steps: 1 × F₂)", "sort": "a radical breaks one of a surface atom's bonds", "series": [{"series": "A radical breaks one of a surface atom's bonds (the surface: diamond(111), with one F on each top C atom; the site: 1; the bond: to *C (a back bond); the atom's end groups: F₂; the atom's bonds to the solid: 2; the atom that the radical attacks: the reacting one; the earlier steps: 1 × F₂)", "what_changes": "the etchant", "here": "F"}, {"series": "A radical breaks one of a surface atom's bonds (the etchant: F; the atom's end groups: F₂; the atom's bonds to the solid: 2; the atom that the radical attacks: the reacting one; the earlier steps: 1 × F₂; the kind of bond: one to the solid)", "what_changes": "the surface and its site, and where an atom has unlike bonds the one that breaks", "here": "diamond(111), with one F on each top C atom; site 1; (*C)₂CF₂; bond to *C (a back bond)"}, {"series": "A radical breaks one of a surface atom's bonds (the etchant: F; the surface: diamond(111), with one F on each top C atom; the site: 1; the atom's end groups at first: F; the atom that the radical attacks: the reacting one; the kind of bond: one to the solid; the earlier steps' gas: F₂)", "what_changes": "the number of earlier steps on that atom", "here": "1, (*C)₂CF₂, bond to *C (a back bond)"}], "method": "The structures were to be converged with r²SCAN+rVV10 on a slab, in the DFT code, after any search for them with a learned potential.", "no_result": "The potential found no product of an earlier step that holds together. ", "run_times": ["r²SCAN+rVV10 relaxation, with the learned potential PET-MAD choosing the steps (128 atoms): 71 s on 16 vCPUs (AMD EPYC).", "r²SCAN+rVV10 single point, with a search for lower electronic states (128 atoms): 74 s on 16 vCPUs (AMD EPYC).", "search for the lowest product with the learned potential PET-MAD and D3(BJ) (130 atoms): 255 s on 16 vCPUs (AMD EPYC)."]}